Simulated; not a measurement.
{"material": "Cmcm NbB(010) on P6₃mc CdS(10-10)", "family": "metals on semiconductors and insulators", "design": {"substrate": "CdS", "film": "NbB", "fit": 1}, "method": "One abrupt interface between two stoichiometric slabs in vacuum, at 0 K, with the film strained to the substrate. Indices are on the axes of each space group's standard setting. Each crystal was relaxed beforehand in r²SCAN+rVV10 in VASP. The learned potential PET-MAD ranked its faces and endings, and with D3 chose the arrangement, and but for magnetic metals and some other magnets set the film's thinning and inner displacements and each slab's far face, which DFT holds as they are. r²SCAN+rVV10 in our DFT code (PAW, 480 eV, dipole correction) relaxed up to 6 Å on each side of the interface, and the same atoms of each slab alone, for up to three pairs of endings. The values are those of the pair with the highest work of separation less the cost of its two cuts, which is the potential's less what the bare slabs gain in DFT. Band edges are those of the unstrained bulk crystals in HSE06, plus any spin–orbit shift from r²SCAN in VASP, lined up by the atoms' potentials in each slab's middle, and followed to the interface along any field there.", "check_against_measurements": {"summary": "The barriers were compared with published measurements on 249 pairs, whatever face was measured and with a pair's two barriers related by its measured gap, and were 0.45 eV off for electrons and 0.53 for holes (root mean square), with the largest misses on wide gaps. Their differences between two substrates under one metal beat predicting none, though for electrons only narrowly without the gaps of over 5 eV, but those between two metals on one substrate didn't: they were 0.44 eV off against 0.38, though 70% of those measured at 0.2 eV or more had the right sign. The works were compared with those of 62 pairs, mostly from liquid drops on ceramics or glass and then raised by 28% (the median by which the solid metals' calculated surface energies exceed their liquids' measured surface tensions), and were 0.76 J/m² too high on average, most of all on nitrides, SiC and diamond, and their differences were worse than predicting none (1.04 against 0.54 J/m²). The dipole is unchecked. Where two metals' barriers were calculated to differ by 0.65 eV or more, the measured difference was typically a third of that, so a ranking of metals is the calculation's, and may not hold in real contacts. The 25 electron barriers that were calculated at 0.6 eV or less, with 1.5 eV or more for holes, were 0.5 eV too low on average. About a fifth of the library was added after this comparison: most of its magnets, ordered alloys and semimetals, every crystal of over 24 atoms, and those with Pr, Nd or a noble gas. Eleven electron barriers with those metals, seven of them Cr's, were then 0.77 eV off, or 0.43 without Cr on BN, which was 2.2 eV too low. Three more were stopped unfinished.", "properties": {"electron barrier": {"bar": "missed, with an error in a change of substrate of 0.63 eV, against a bar of 0.40 and 1.31 for predicting no change", "least_change_taken_as_resolved": "0.65 eV"}, "hole barrier": {"bar": "missed, with an error in a change of substrate of 0.80 eV, against a bar of 0.40 and 1.71 for predicting no change", "least_change_taken_as_resolved": "0.8 eV"}}, "failed": {"a barrier's change between two metals on one substrate": "an error of 0.44 eV, against a bar of 0.40 and 0.38 for predicting no change", "work of separation": "an error in a change of 1.04 J/m², against a bar of 0.45 and 0.54 for predicting no change"}}, "known_limit": "Against measurements of liquid metals on crystals with a gap, this method's works of separation did worse than predicting no change. They are those of ideal, clean faces, and can be many times the measured ones, above all on diamond, SiC and nitrides.", "warnings": ["Nothing tests how far the two crystals would react in time, or whether this interface could be grown. Other faces, endings or oxygen contents can give very different values."], "caution": "Some of these results are doubtful; see the notes after them.", "substrate": {"formula": "CdS", "space_group": "P6_3mc", "lattice_lengths_A": [4.149, 4.149, 6.761], "face": "(10-10)", "cells_in_the_ending": 1, "outer_planes_before_relaxing": "CdS, CdS at 1.2 Å", "on_the_relaxed_bare_face": "each element's outermost atom lies at a depth of 0.0 Å for S and 0.8 Å for Cd", "hse06_gap_eV": 2.19, "r2scan_rvv10_gap_without_spin_orbit_coupling_eV": 1.59, "spin_orbit_coupling_included": true, "bare_ionisation_energy_eV": 6.74, "bare_electron_affinity_eV": 4.54}, "film": {"formula": "NbB", "space_group": "Cmcm", "lattice_lengths_A": [3.292, 8.725, 3.164], "face": "(010)", "cells_in_the_ending": 1, "outer_planes_before_relaxing": "Nb, B at 0.8 Å, B at 1.8 Å, Nb at 2.5 Å", "on_the_relaxed_bare_face": "each element's outermost atom lies at a depth of 0.0 Å for Nb and 0.8 Å for B", "note": "The lattice lengths are the unstrained crystal's, and the bare levels the strained film's.", "bare_work_function_eV": 4.07}, "fit": "8 cells of NbB(010) on 3 of CdS(10-10), with [100] along [0001], in 84.2 Å² and 168 atoms; the film is strained by +2.7% and −1.7% in the plane and −0.1% along its normal", "values": {"electron_barrier_eV": -0.19, "hole_barrier_eV": 2.38, "work_of_separation_J_per_m2": 2.05, "shortest_distance_across_A": 2.46, "interface_dipole_eV": -0.28}, "standard_errors": {"electron_barrier_eV": 0.2, "hole_barrier_eV": 0.2, "interface_dipole_eV": 0.2}, "definitions": {"electron_barrier_eV": "The substrate's conduction edge less the Fermi level.", "hole_barrier_eV": "The Fermi level less the substrate's valence edge.", "work_of_separation_J_per_m2": "The energy to part the interface into two relaxed slabs, with the film still strained.", "shortest_distance_across_A": "The shortest distance between an atom of the substrate and one of the film.", "interface_dipole_eV": "How far joining raises the film's levels against the substrate's, from where a common vacuum level puts them.", "standard_errors": "Rough allowances for tied endings, a field in a slab, charge in r²SCAN's bands or a semimetal's gap on the k-mesh. They aren't statistical, and leave out the method's own error."}, "search": ["the learned potential PET-MAD, with D3's dispersion, relaxed 32 placings, and has a work of separation of 1.94 J/m² for this one", "CdS ends, before relaxing and in one cell of its face, in CdS, CdS at 1.2 Å", "NbB ends, before relaxing and in one cell of its face, in Nb, B at 0.8 Å, B at 1.8 Å, Nb at 2.5 Å"], "other_endings": [], "bonding": "shortest distance across 2.46 Å (Nb–S, the film's atom first); contacts within 1.17 times their covalent radii and 0.7 Å of both atoms' shortest: Nb–S 9.5 per nm² at 2.46–2.65 Å, Nb–Cd 9.5 per nm² at 2.76–3.01 Å", "structure": {"cell_A": [[0.0, 6.761, 0.0], [-12.448, 0.0, 0.0], [0.0, 0.0, 46.08]], "symbols": "Cd S Cd S Cd S Cd S Cd S Cd S Cd S Cd S Cd S Cd S Cd S Cd S Cd S Cd S Cd S Cd S Cd S Cd S Cd S Cd S Cd S Cd S Cd S Cd S Cd S Cd S Cd S Cd S Cd S Cd S Cd S Cd S Cd S Cd S Cd S Cd S Nb B B Nb Nb B B Nb Nb B B Nb Nb B B Nb Nb B B Nb Nb B B Nb Nb B B Nb Nb B B Nb Nb B B Nb Nb B B Nb Nb B B Nb Nb B B Nb Nb B B Nb Nb B B Nb Nb B B Nb Nb B B Nb Nb B B Nb Nb B B Nb Nb B B Nb Nb B B Nb Nb B B Nb Nb B B Nb Nb B B Nb Nb B B Nb", "substrate_atoms": 72, "positions_from_the_learned_potential_A": [[-6.22, 6.3, 7.37], [-6.22, 4.02, 6.62], [-8.3, 3.36, 7.86], [-8.3, 0.77, 8.01], [-4.15, 6.71, 10.43], [-4.15, 4.18, 10.33], [-6.22, 3.38, 11.55], [-6.22, 0.84, 11.55], [-6.22, 0.0, 13.95], [-6.22, 4.22, 13.95], [-8.3, 3.38, 15.15], [-8.3, 0.84, 15.15], [-4.15, 0.0, 17.54], [-4.15, 4.22, 17.54], [-6.22, 3.38, 18.74], [-6.22, 0.84, 18.74], [-6.22, 0.0, 21.14], [-6.22, 4.22, 21.14], [-8.32, 3.27, 22.19], [-8.3, 0.8, 22.41], [-4.15, 0.01, 24.94], [-4.13, 4.59, 26.24], [-7.1, 3.46, 26.33], [-6.27, 1.07, 25.92], [-2.07, 6.3, 7.37], [-2.07, 4.02, 6.62], [-4.15, 3.36, 7.86], [-4.15, 0.77, 8.01], [-12.45, 6.71, 10.43], [-12.45, 4.18, 10.33], [-2.07, 3.38, 11.55], [-2.07, 0.84, 11.55], [-2.07, 0.0, 13.95], [-2.07, 4.22, 13.95], [-4.15, 3.38, 15.15], [-4.15, 0.84, 15.15], [-0.0, 0.0, 17.54], [-0.0, 4.22, 17.54], [-2.07, 3.38, 18.74], [-2.07, 0.84, 18.74], [-2.07, 0.0, 21.14], [-2.07, 4.22, 21.14], [-4.15, 3.1, 21.88], [-4.15, 0.7, 22.49], [-12.33, 0.1, 24.88], [-12.39, 4.4, 24.44], [-1.17, 3.44, 26.34], [-2.02, 1.06, 25.92], [-10.37, 6.3, 7.37], [-10.37, 4.02, 6.62], [-12.45, 3.36, 7.86], [-12.45, 0.77, 8.01], [-8.3, 6.71, 10.43], [-8.3, 4.18, 10.33], [-10.37, 3.38, 11.55], [-10.37, 0.84, 11.55], [-10.37, 0.0, 13.95], [-10.37, 4.22, 13.95], [-12.45, 3.38, 15.15], [-12.45, 0.84, 15.15], [-8.3, 0.0, 17.54], [-8.3, 4.22, 17.54], [-10.37, 3.38, 18.74], [-10.37, 0.84, 18.74], [-10.37, 0.0, 21.14], [-10.37, 4.22, 21.14], [-12.43, 3.28, 22.19], [-12.44, 0.8, 22.41], [-8.4, 0.1, 24.89], [-8.33, 4.41, 24.42], [-10.35, 4.15, 26.0], [-10.37, 1.37, 26.1], [-4.13, 4.75, 39.46], [-5.69, 6.43, 38.73], [-4.13, 6.43, 37.76], [-5.69, 4.74, 37.0], [-4.13, 6.44, 35.18], [-5.69, 1.37, 34.43], [-4.13, 4.75, 33.41], [-5.69, 6.44, 32.67], [-4.13, 4.75, 30.84], [-5.69, 6.45, 30.09], [-4.13, 6.49, 29.14], [-5.68, 1.34, 28.3], [-4.13, 1.37, 39.46], [-5.69, 3.05, 38.73], [-4.13, 3.05, 37.76], [-5.69, 1.36, 37.0], [-4.13, 3.06, 35.18], [-5.69, 4.75, 34.43], [-4.13, 1.37, 33.41], [-5.69, 3.06, 32.67], [-4.13, 1.38, 30.85], [-5.69, 3.06, 30.05], [-4.13, 3.04, 29.13], [-5.61, 4.81, 28.32], [-7.25, 4.75, 39.46], [-8.8, 6.43, 38.73], [-7.24, 6.43, 37.76], [-8.8, 4.74, 37.0], [-7.24, 6.44, 35.18], [-8.8, 1.37, 34.43], [-7.24, 4.75, 33.41], [-8.8, 6.43, 32.66], [-7.24, 4.73, 30.83], [-8.8, 6.45, 30.07], [-7.24, 6.44, 29.11], [-8.88, 1.33, 28.24], [-7.25, 1.37, 39.46], [-8.8, 3.05, 38.73], [-7.24, 3.05, 37.76], [-8.8, 1.36, 37.0], [-7.24, 3.06, 35.18], [-8.8, 4.75, 34.43], [-7.24, 1.37, 33.41], [-8.8, 3.06, 32.66], [-7.24, 1.37, 30.83], [-8.8, 3.03, 30.04], [-7.24, 3.03, 29.1], [-8.79, 4.76, 28.37], [-10.36, 4.75, 39.46], [-11.91, 6.43, 38.73], [-10.36, 6.43, 37.76], [-11.91, 4.74, 37.0], [-10.35, 6.44, 35.18], [-11.91, 1.37, 34.43], [-10.35, 4.75, 33.41], [-11.91, 6.43, 32.66], [-10.35, 4.73, 30.83], [-11.91, 6.45, 30.07], [-10.36, 6.42, 29.12], [-11.83, 1.33, 28.24], [-10.36, 1.37, 39.46], [-11.91, 3.05, 38.73], [-10.36, 3.05, 37.76], [-11.91, 1.36, 37.0], [-10.35, 3.06, 35.18], [-11.91, 4.75, 34.43], [-10.35, 1.37, 33.41], [-11.91, 3.06, 32.66], [-10.35, 1.36, 30.83], [-11.92, 3.03, 30.04], [-10.36, 3.04, 29.1], [-11.91, 4.76, 28.36], [-1.02, 4.75, 39.46], [-2.58, 6.43, 38.73], [-1.02, 6.43, 37.76], [-2.57, 4.74, 37.0], [-1.02, 6.44, 35.18], [-2.57, 1.37, 34.43], [-1.02, 4.75, 33.41], [-2.57, 6.44, 32.67], [-1.02, 4.73, 30.83], [-2.58, 6.46, 30.1], [-1.02, 6.44, 29.1], [-2.59, 1.34, 28.3], [-1.02, 1.37, 39.46], [-2.58, 3.05, 38.73], [-1.02, 3.05, 37.76], [-2.57, 1.36, 37.0], [-1.02, 3.06, 35.18], [-2.57, 4.75, 34.43], [-1.02, 1.37, 33.41], [-2.57, 3.06, 32.67], [-1.02, 1.37, 30.82], [-2.57, 3.06, 30.05], [-1.02, 3.04, 29.1], [-2.66, 4.81, 28.32]], "relaxed_positions_A": [[-6.22, 6.3, 7.37], [-6.22, 4.02, 6.62], [-8.3, 3.36, 7.86], [-8.3, 0.77, 8.01], [-4.15, 6.71, 10.43], [-4.15, 4.18, 10.33], [-6.22, 3.38, 11.55], [-6.22, 0.84, 11.55], [-6.22, 0.0, 13.95], [-6.22, 4.22, 13.95], [-8.3, 3.38, 15.15], [-8.3, 0.84, 15.15], [-4.15, 0.0, 17.54], [-4.15, 4.22, 17.54], [-6.22, 3.38, 18.74], [-6.22, 0.84, 18.74], [-6.22, 0.0, 21.14], [-6.22, 4.22, 21.14], [-8.31, 3.28, 22.16], [-8.31, 0.81, 22.33], [-4.13, 0.32, 26.2], [-4.13, 4.52, 26.37], [-6.97, 3.81, 26.25], [-7.0, 1.21, 26.38], [-2.07, 6.3, 7.37], [-2.07, 4.02, 6.62], [-4.15, 3.36, 7.86], [-4.15, 0.77, 8.01], [-12.45, 6.71, 10.43], [-12.45, 4.18, 10.33], [-2.07, 3.38, 11.55], [-2.07, 0.84, 11.55], [-2.07, 0.0, 13.95], [-2.07, 4.22, 13.95], [-4.15, 3.38, 15.15], [-4.15, 0.84, 15.15], [0.0, 0.0, 17.54], [0.0, 4.22, 17.54], [-2.07, 3.38, 18.74], [-2.07, 0.84, 18.74], [-2.07, 0.0, 21.14], [-2.07, 4.22, 21.14], [-4.15, 3.04, 21.89], [-4.15, 0.69, 22.52], [-12.23, 0.03, 24.73], [-12.21, 4.34, 24.38], [-1.28, 3.83, 26.24], [-1.26, 1.22, 26.38], [-10.37, 6.3, 7.37], [-10.37, 4.02, 6.62], [-12.45, 3.36, 7.86], [-12.45, 0.77, 8.01], [-8.3, 6.71, 10.43], [-8.3, 4.18, 10.33], [-10.37, 3.38, 11.55], [-10.37, 0.84, 11.55], [-10.37, 0.0, 13.95], [-10.37, 4.22, 13.95], [-12.45, 3.38, 15.15], [-12.45, 0.84, 15.15], [-8.3, 0.0, 17.54], [-8.3, 4.22, 17.54], [-10.37, 3.38, 18.74], [-10.37, 0.84, 18.74], [-10.37, 0.0, 21.14], [-10.37, 4.22, 21.14], [-12.44, 3.28, 22.16], [-12.44, 0.81, 22.33], [-8.49, 0.03, 24.73], [-8.49, 4.34, 24.38], [-10.35, 3.89, 26.14], [-10.35, 1.16, 26.23], [-4.13, 4.72, 39.62], [-5.69, 6.41, 38.89], [-4.13, 6.41, 37.92], [-5.68, 4.72, 37.16], [-4.13, 6.41, 35.34], [-5.68, 1.34, 34.59], [-4.13, 4.72, 33.57], [-5.69, 6.42, 32.83], [-4.13, 4.73, 31.0], [-5.69, 6.41, 30.23], [-4.13, 6.44, 29.3], [-5.69, 1.34, 28.46], [-4.13, 1.34, 39.62], [-5.69, 3.03, 38.89], [-4.13, 3.03, 37.92], [-5.68, 1.34, 37.16], [-4.13, 3.03, 35.34], [-5.68, 4.72, 34.59], [-4.13, 1.34, 33.57], [-5.69, 3.03, 32.83], [-4.13, 1.33, 31.01], [-5.69, 3.03, 30.22], [-4.13, 3.0, 29.3], [-5.63, 4.74, 28.48], [-7.24, 4.72, 39.62], [-8.8, 6.41, 38.89], [-7.24, 6.41, 37.92], [-8.8, 4.72, 37.16], [-7.24, 6.41, 35.34], [-8.8, 1.34, 34.59], [-7.24, 4.72, 33.57], [-8.8, 6.41, 32.82], [-7.25, 4.71, 30.99], [-8.8, 6.41, 30.18], [-7.24, 6.4, 29.27], [-8.81, 1.32, 28.31], [-7.24, 1.34, 39.62], [-8.8, 3.03, 38.89], [-7.24, 3.03, 37.92], [-8.8, 1.34, 37.16], [-7.24, 3.03, 35.34], [-8.8, 4.72, 34.59], [-7.24, 1.34, 33.57], [-8.8, 3.03, 32.82], [-7.25, 1.34, 30.97], [-8.8, 3.02, 30.17], [-7.24, 3.03, 29.28], [-8.77, 4.72, 28.48], [-10.36, 4.72, 39.62], [-11.91, 6.41, 38.89], [-10.35, 6.41, 37.92], [-11.91, 4.72, 37.16], [-10.35, 6.41, 35.34], [-11.91, 1.34, 34.59], [-10.35, 4.72, 33.57], [-11.9, 6.41, 32.82], [-10.35, 4.71, 30.97], [-11.91, 6.41, 30.18], [-10.35, 6.4, 29.23], [-11.9, 1.32, 28.31], [-10.36, 1.34, 39.62], [-11.91, 3.03, 38.89], [-10.35, 3.03, 37.92], [-11.91, 1.34, 37.16], [-10.35, 3.03, 35.34], [-11.91, 4.72, 34.59], [-10.35, 1.34, 33.57], [-11.91, 3.03, 32.82], [-10.35, 1.34, 30.95], [-11.91, 3.02, 30.17], [-10.35, 3.01, 29.24], [-11.93, 4.72, 28.48], [-1.02, 4.72, 39.62], [-2.57, 6.41, 38.89], [-1.02, 6.41, 37.92], [-2.57, 4.72, 37.16], [-1.02, 6.41, 35.34], [-2.57, 1.34, 34.59], [-1.02, 4.72, 33.57], [-2.57, 6.42, 32.83], [-1.01, 4.71, 31.0], [-2.57, 6.41, 30.23], [-1.02, 6.4, 29.27], [-2.57, 1.35, 28.46], [-1.02, 1.34, 39.62], [-2.57, 3.03, 38.89], [-1.02, 3.03, 37.92], [-2.57, 1.34, 37.16], [-1.02, 3.03, 35.34], [-2.57, 4.72, 34.59], [-1.02, 1.34, 33.57], [-2.57, 3.03, 32.83], [-1.01, 1.34, 30.97], [-2.57, 3.03, 30.22], [-1.02, 3.03, 29.28], [-2.63, 4.73, 28.48]], "largest_force_eV_per_A": 0.051}, "notes_on_the_results": {"warnings": ["The Fermi level has reached r²SCAN's own conduction band, whose carriers hold it back, so the barriers are less sure. The edges are read just behind the relaxed atoms.", "A negative barrier's size isn't reliable, since the edges were corrected after the charge had settled, and the k-mesh misses the band's extremum. It means that there is little or no barrier, and that the other is about the gap.", "The joined cell has rearranged, moving an atom of S in CdS by 1.7 Å, and another search could end elsewhere."]}, "run_times": ["structure search with the learned potential PET-MAD and D3 (168 atoms): 158 s on 16 vCPUs (Intel Xeon).", "r²SCAN+rVV10 potentials and edges of a bulk crystal in our DFT code (4 atoms): 5 s on 16 vCPUs (Intel Xeon).", "HSE06 band edges of a bulk crystal in our DFT code (4 atoms): 23 s on 16 vCPUs (Intel Xeon).", "r²SCAN+rVV10 relaxation of a slab in our DFT code, 3 runs (72 to 168 atoms): 47 to 2,238 s each on 16 vCPUs (AMD EPYC).", "r²SCAN+rVV10 single point of a slab in our DFT code (168 atoms): 582 s on 60 vCPUs (AMD EPYC).", "r²SCAN+rVV10 single point of a slab in our DFT code, 2 runs (72 to 96 atoms): 112 to 279 s each on 16 vCPUs (AMD EPYC, Intel Xeon)."]}